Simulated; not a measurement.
{"material": "P4/mmm TaRu(101) on I-42d ZnSnSb₂(110)", "family": "metals on semiconductors and insulators", "design": {"substrate": "ZnSnSb2", "film": "TaRu", "fit": 1}, "method": "One abrupt interface between two stoichiometric slabs in vacuum, at 0 K, with the film strained to the substrate. Indices are on the axes of each space group's standard setting. Each crystal was relaxed beforehand in r²SCAN+rVV10 in VASP. The learned potential PET-MAD ranked its faces and endings, and with D3 chose the arrangement, and but for magnetic metals and some other magnets set the film's thinning and inner displacements and each slab's far face, which DFT holds as they are. r²SCAN+rVV10 in our DFT code (PAW, 480 eV, dipole correction) relaxed up to 6 Å on each side of the interface, and the same atoms of each slab alone, for up to three pairs of endings. The values are those of the pair with the highest work of separation less the cost of its two cuts, which is the potential's less what the bare slabs gain in DFT. Band edges are those of the unstrained bulk crystals in HSE06, plus any spin–orbit shift from r²SCAN in VASP, lined up by the atoms' potentials in each slab's middle, and followed to the interface along any field there.", "check_against_measurements": {"summary": "The barriers were compared with published measurements on 249 pairs, whatever face was measured and with a pair's two barriers related by its measured gap, and were 0.45 eV off for electrons and 0.53 for holes (root mean square), with the largest misses on wide gaps. Their differences between two substrates under one metal beat predicting none, though for electrons only narrowly without the gaps of over 5 eV, but those between two metals on one substrate didn't: they were 0.44 eV off against 0.38, though 70% of those measured at 0.2 eV or more had the right sign. The works were compared with those of 62 pairs, mostly from liquid drops on ceramics or glass and then raised by 28% (the median by which the solid metals' calculated surface energies exceed their liquids' measured surface tensions), and were 0.76 J/m² too high on average, most of all on nitrides, SiC and diamond, and their differences were worse than predicting none (1.04 against 0.54 J/m²). The dipole is unchecked. Where two metals' barriers were calculated to differ by 0.65 eV or more, the measured difference was typically a third of that, so a ranking of metals is the calculation's, and may not hold in real contacts. The 25 electron barriers that were calculated at 0.6 eV or less, with 1.5 eV or more for holes, were 0.5 eV too low on average. About a fifth of the library was added after this comparison: most of its magnets, ordered alloys and semimetals, every crystal of over 24 atoms, and those with Pr, Nd or a noble gas. Eleven electron barriers with those metals, seven of them Cr's, were then 0.77 eV off, or 0.43 without Cr on BN, which was 2.2 eV too low. Three more were stopped unfinished.", "properties": {"electron barrier": {"bar": "missed, with an error in a change of substrate of 0.63 eV, against a bar of 0.40 and 1.31 for predicting no change", "least_change_taken_as_resolved": "0.65 eV"}, "hole barrier": {"bar": "missed, with an error in a change of substrate of 0.80 eV, against a bar of 0.40 and 1.71 for predicting no change", "least_change_taken_as_resolved": "0.8 eV"}}, "failed": {"a barrier's change between two metals on one substrate": "an error of 0.44 eV, against a bar of 0.40 and 0.38 for predicting no change", "work of separation": "an error in a change of 1.04 J/m², against a bar of 0.45 and 0.54 for predicting no change"}}, "known_limit": "Against measurements of liquid metals on crystals with a gap, this method's works of separation did worse than predicting no change. They are those of ideal, clean faces, and can be many times the measured ones, above all on diamond, SiC and nitrides. Our DFT code often warns that a k-mesh, which is shifted off Γ, lacks the crystal's symmetry. For 107 bulk crystals with that warning, the HSE06 gaps were within 0.1 eV of VASP's. Its effect on the slabs is untested.", "warnings": ["Nothing tests how far the two crystals would react in time, or whether this interface could be grown. Other faces, endings or oxygen contents can give very different values."], "caution": "Some of these results are doubtful; see the notes after them.", "substrate": {"formula": "ZnSnSb2", "space_group": "I-42d", "lattice_lengths_A": [6.287, 6.287, 12.616], "face": "(110)", "cells_in_the_ending": 1, "outer_planes_before_relaxing": "ZnSnSb₂, ZnSnSb₂ at 2.3 Å", "on_the_relaxed_bare_face": "each element's outermost atom lies at a depth of 0.0 Å for Sb, 0.8 Å for Sn and 0.8 Å for Zn", "hse06_gap_eV": 0.36, "r2scan_rvv10_gap_without_spin_orbit_coupling_eV": 0.23, "spin_orbit_coupling_included": true, "bare_ionisation_energy_eV": 4.61, "bare_electron_affinity_eV": 4.24}, "film": {"formula": "TaRu", "space_group": "P4/mmm", "lattice_lengths_A": [3.042, 3.042, 3.378], "face": "(101)", "cells_in_the_ending": 1, "outer_planes_before_relaxing": "TaRu, TaRu at 2.3 Å", "on_the_relaxed_bare_face": "each element's outermost atom lies at a depth of 0.0 Å for Ta and 0.2 Å for Ru", "note": "The lattice lengths are the unstrained crystal's, and the bare levels the strained film's.", "bare_work_function_eV": 4.57}, "fit": "4 cells of TaRu(101) on 1 of ZnSnSb₂(110), with [1-2-1] along [1-11], in 56.1 Å² and 88 atoms; the film is strained by +3.7% and −2.2% in the plane and −1.0% along its normal", "values": {"electron_barrier_eV": 0.19, "hole_barrier_eV": 0.17, "work_of_separation_J_per_m2": 2.26, "shortest_distance_across_A": 2.59, "interface_dipole_eV": 0.14}, "standard_errors": {"electron_barrier_eV": 0.2, "hole_barrier_eV": 0.2, "interface_dipole_eV": 0.2}, "definitions": {"electron_barrier_eV": "The substrate's conduction edge less the Fermi level.", "hole_barrier_eV": "The Fermi level less the substrate's valence edge.", "work_of_separation_J_per_m2": "The energy to part the interface into two relaxed slabs, with the film still strained.", "shortest_distance_across_A": "The shortest distance between an atom of the substrate and one of the film.", "interface_dipole_eV": "How far joining raises the film's levels against the substrate's, from where a common vacuum level puts them.", "standard_errors": "Rough allowances for tied endings, a field in a slab, charge in r²SCAN's bands or a semimetal's gap on the k-mesh. They aren't statistical, and leave out the method's own error."}, "search": ["the learned potential PET-MAD, with D3's dispersion, relaxed 32 placings, and has a work of separation of 2.43 J/m² for this one", "ZnSnSb₂ ends, before relaxing and in one cell of its face, in ZnSnSb₂, ZnSnSb₂ at 2.3 Å", "TaRu ends, before relaxing and in one cell of its face, in TaRu, TaRu at 2.3 Å"], "other_endings": [], "bonding": "shortest distance across 2.59 Å (Ru–Zn, the film's atom first); contacts within 1.17 times their covalent radii and 0.7 Å of both atoms' shortest: Ru–Zn 1.8 per nm² at 2.59 Å, Ru–Sn 3.6 per nm² at 2.67–3.08 Å, Ta–Zn 1.8 per nm² at 2.76 Å, Ru–Sb 3.6 per nm² at 2.80–2.94 Å, Ta–Sb 7.1 per nm² at 2.80–2.92 Å, Ta–Sn 1.8 per nm² at 2.82 Å", "structure": {"cell_A": [[7.717, 0.0, 0.0], [-2.595, 7.268, 0.0], [0.0, 0.0, 48.0]], "symbols": "Sb Zn Sn Sb Sb Zn Sn Sb Sb Zn Sn Sb Sb Zn Sn Sb Sb Zn Sn Sb Sb Zn Sn Sb Sb Zn Sn Sb Sb Zn Sn Sb Sb Zn Sn Sb Sb Zn Sn Sb Ta Ru Ta Ru Ta Ru Ta Ru Ta Ru Ta Ru Ta Ru Ta Ru Ta Ru Ta Ru Ta Ru Ta Ru Ta Ru Ta Ru Ta Ru Ta Ru Ta Ru Ta Ru Ta Ru Ta Ru Ta Ru Ta Ru Ta Ru Ta Ru", "substrate_atoms": 40, "positions_from_the_learned_potential_A": [[3.66, 2.76, 7.13], [3.43, 0.21, 7.89], [6.1, 3.93, 7.89], [-1.46, 6.55, 7.09], [2.65, 6.46, 9.48], [-2.51, 7.2, 9.44], [2.55, 3.64, 9.57], [-0.06, 2.57, 9.74], [-1.38, 6.27, 11.67], [-1.3, 3.63, 11.81], [3.86, 0.0, 11.81], [3.92, 2.82, 11.92], [0.06, 2.82, 13.91], [2.56, 3.63, 14.03], [0.0, 0.0, 14.03], [2.48, 6.26, 14.15], [3.78, 2.63, 16.13], [1.26, 7.27, 16.25], [-1.3, 3.63, 16.25], [-1.24, 6.46, 16.37], [2.62, 6.46, 18.35], [0.0, 0.0, 18.47], [2.56, 3.63, 18.47], [-0.08, 2.63, 18.59], [-1.37, 6.26, 20.58], [-1.3, 3.63, 20.7], [3.86, 0.0, 20.7], [3.92, 2.82, 20.82], [0.08, 2.82, 22.77], [2.55, 3.64, 22.89], [-2.59, 7.27, 22.92], [2.5, 6.25, 23.03], [3.78, 2.61, 24.96], [1.26, 7.26, 25.1], [6.38, 3.68, 25.02], [-1.26, 6.49, 25.3], [2.35, 6.33, 27.37], [-2.4, 7.07, 27.61], [2.85, 3.44, 27.48], [-0.46, 2.49, 27.44], [5.15, 2.19, 40.91], [5.14, 4.91, 40.7], [-1.28, 4.01, 38.67], [3.86, 3.1, 38.65], [5.18, 2.23, 36.41], [5.17, 4.95, 36.41], [-1.25, 4.05, 34.21], [3.89, 3.15, 34.21], [5.19, 2.24, 31.96], [5.16, 4.95, 32.01], [-1.27, 4.08, 29.63], [3.9, 3.16, 29.94], [0.01, 0.37, 40.91], [-0.0, 3.09, 40.7], [1.29, 2.19, 38.67], [6.44, 1.28, 38.65], [0.04, 0.41, 36.41], [0.03, 3.14, 36.41], [1.32, 2.24, 34.2], [6.48, 1.33, 34.19], [0.04, 0.43, 31.94], [0.03, 3.15, 31.94], [1.32, 2.2, 29.58], [6.4, 1.3, 29.9], [2.57, 4.01, 40.91], [2.56, 6.73, 40.7], [3.86, 5.83, 38.67], [1.28, 4.92, 38.65], [2.6, 4.04, 36.41], [2.59, 6.77, 36.41], [3.89, 5.87, 34.21], [1.31, 4.97, 34.19], [2.59, 4.05, 31.96], [2.59, 6.79, 31.97], [3.91, 5.85, 29.65], [1.3, 4.96, 29.89], [-0.0, 5.82, 40.91], [2.58, 1.28, 40.7], [3.87, 0.38, 38.67], [-1.3, 6.73, 38.65], [0.02, 5.86, 36.41], [2.61, 1.32, 36.41], [3.9, 0.42, 34.21], [-1.27, 6.78, 34.2], [0.03, 5.86, 31.95], [2.62, 1.34, 32.0], [3.84, 0.41, 29.66], [-1.28, 6.79, 29.93]], "relaxed_positions_A": [[3.66, 2.76, 7.13], [3.43, 0.21, 7.89], [6.1, 3.93, 7.89], [-1.46, 6.55, 7.09], [2.65, 6.46, 9.48], [-2.51, 7.2, 9.44], [2.55, 3.64, 9.57], [-0.06, 2.57, 9.74], [-1.38, 6.27, 11.67], [-1.3, 3.63, 11.81], [3.86, 0.0, 11.81], [3.92, 2.82, 11.92], [0.06, 2.82, 13.91], [2.56, 3.63, 14.03], [0.0, 0.0, 14.03], [2.48, 6.26, 14.15], [3.78, 2.63, 16.13], [1.26, 7.27, 16.25], [-1.3, 3.63, 16.25], [-1.24, 6.46, 16.37], [2.62, 6.46, 18.35], [0.0, 0.0, 18.47], [2.56, 3.63, 18.47], [-0.08, 2.63, 18.59], [-1.37, 6.26, 20.58], [-1.3, 3.63, 20.7], [3.86, 0.0, 20.7], [3.92, 2.82, 20.82], [0.08, 2.8, 22.75], [2.54, 3.66, 22.88], [-2.57, 7.25, 22.93], [2.49, 6.27, 23.04], [3.73, 2.66, 24.98], [1.27, 7.31, 25.1], [6.36, 3.62, 25.03], [-1.22, 6.44, 25.28], [2.46, 6.42, 27.35], [-2.38, 7.0, 27.56], [2.87, 3.57, 27.52], [-0.47, 2.43, 27.44], [5.2, 2.12, 40.9], [5.18, 4.84, 40.69], [-1.24, 3.94, 38.66], [3.91, 3.03, 38.64], [5.23, 2.15, 36.4], [5.22, 4.88, 36.4], [-1.12, 3.93, 34.11], [3.96, 3.12, 34.21], [5.38, 2.29, 31.99], [5.22, 5.07, 31.94], [-1.16, 4.17, 29.52], [4.01, 3.23, 29.91], [0.06, 0.3, 40.9], [0.05, 3.02, 40.69], [1.34, 2.12, 38.66], [6.49, 1.21, 38.64], [0.09, 0.34, 36.4], [0.08, 3.06, 36.4], [1.29, 2.25, 34.06], [6.45, 1.13, 34.31], [0.17, 0.62, 31.99], [0.05, 3.46, 31.68], [1.39, 2.33, 29.58], [6.41, 1.34, 29.88], [2.62, 3.93, 40.9], [2.61, 6.65, 40.69], [3.9, 5.75, 38.66], [1.33, 4.84, 38.64], [2.65, 3.97, 36.4], [2.64, 6.7, 36.4], [3.98, 5.79, 34.13], [1.41, 4.99, 34.18], [2.62, 3.98, 31.93], [2.71, 6.78, 31.97], [4.01, 5.95, 29.74], [1.46, 5.11, 29.78], [0.04, 5.75, 40.9], [2.62, 1.2, 40.69], [3.92, 0.3, 38.66], [-1.25, 6.66, 38.64], [0.07, 5.79, 36.4], [2.66, 1.25, 36.4], [3.93, 0.41, 34.19], [-1.19, 6.71, 34.21], [0.11, 5.96, 31.89], [2.86, 1.31, 31.99], [3.92, 0.53, 29.66], [-1.19, 6.93, 29.86]], "largest_force_eV_per_A": 0.071}, "notes_on_the_results": {"warnings": ["r²SCAN all but closes ZnSnSb₂'s gap, so its edges are less sure.", "The Fermi level has reached r²SCAN's own conduction band, whose carriers hold it back, so the barriers are less sure. The edges are read just behind the relaxed atoms."]}, "run_times": ["structure search with the learned potential PET-MAD and D3 (88 atoms): 118 s on 16 vCPUs (Intel Xeon).", "r²SCAN+rVV10 potentials and edges of a bulk crystal in our DFT code (8 atoms): 10 s on 16 vCPUs (AMD EPYC).", "HSE06 band edges of a bulk crystal in our DFT code (8 atoms): 34 s on 16 vCPUs (Intel Xeon).", "r²SCAN+rVV10 relaxation of a slab in our DFT code, 4 runs (40 to 88 atoms): 30 to 821 s each on 16 vCPUs (AMD EPYC).", "r²SCAN+rVV10 single point of a slab in our DFT code (88 atoms): 235 s on 60 vCPUs (Intel Xeon).", "r²SCAN+rVV10 single point of a slab in our DFT code, 2 runs (40 to 48 atoms): 86 to 274 s each on 16 vCPUs (AMD EPYC, Intel Xeon)."]}